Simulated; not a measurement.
{"formula": "Ra2Cu2NpS5", "space_group": "C2/m", "property": "effective masses", "method": {"name": "r²SCAN without spin–orbit coupling or phonons, as the bare bands' conductivity masses, averaged over each edge's carriers at 300 K", "program": "The DFT code and BoltzTraP2 26.3.1", "known_error": "We have no test on magnets or on bands as narrow as its electrons', whose masses depend strongly on the functional, and whose real carriers often hop as small polarons."}, "notes": ["A carrier's mass is the harmonic mean over directions.", "The distance to the next band is the least at one k-point, among the states within 0.1 eV of the edge.", "The moments are held in their order, which a real crystal may have lost at 300 K. Another order, even of nearly the same energy, can halve or double a heavy mass.", "Values are capped at 50 mₑ. A heavier mass is only rough, and the interpolation's noise can make it far too light.", "In reality an actinide's 5f bands are much changed by spin–orbit coupling and by correlation, which are left out, so the figures for any edge that is made of them are only a rough guide.", "The remaining notes are on the crystal's structure and ground state.", "Nearly all the compounds of Ra from which the hull is built are copies of like elements' compounds, so a missing competing phase is likelier than usual.", "A partly filled 5f shell has several states in r²SCAN, and a calculation can end in one that is up to 0.1 eV per atom above the lowest, with another gap and another ranking of the magnetic orders.", "The ground state's moments on neptunium are the spins alone, without the orbital moments that spin–orbit coupling brings. The real moments on neptunium, and their order, may be quite different, or they may vanish.", "r²SCAN puts the filled 5f levels of neptunium too high and the empty ones too low, so the real gap may be much wider than r²SCAN's.", "r²SCAN can choose the wrong magnetic order, or give one to a crystal that really has none."], "caution": "Some of these results are doubtful; see the notes after them.", "values": {"electron_mass_mₑ": 7.8, "electron_masses_by_direction_mₑ": {"along b": 3.0, "at 19° from the normal to the ab plane": 21, "at 19° from a": "over 50"}, "electron_density_of_states_mass_mₑ": 7.7, "effective_density_of_conduction_states_at_300_K_per_cm3": 5.4e+20, "distance_to_the_next_conduction_band_of_its_spin_eV": 0.01, "hole_mass_mₑ": 1.3, "hole_masses_by_direction_mₑ": {"along b": 0.61, "at 3° from a": 2.2, "at 3° from the normal to the ab plane": 6.7}, "hole_density_of_states_mass_mₑ": 1.7, "effective_density_of_valence_states_at_300_K_per_cm3": 5.6e+19, "distance_to_the_next_valence_band_of_its_spin_eV": 0.02}, "structure": {"cell": {"a": 13.986, "b": 4.117, "c": 9.415, "beta": 115.66}, "sites": [["Ra", "4i", 0.1786, 0, 0.699], ["Cu", "4i", 0.4506, 0, 0.7045], ["Np", "2a", 0, 0, 0], ["S", "2d", 0, 0.5, 0.5], ["S", "4i", 0.1375, 0, 0.3047], ["S", "4i", 0.3922, 0, 0.0638]], "relaxed_in": "r²SCAN", "starting_structure": "a guess, made by putting other elements into another crystal's structure, with its cell estimated from like compounds, by learned potentials and a fit to DFT's volumes"}, "ground_state": {"method": "r²SCAN", "program": "dft", "energy_above_hull_meV_per_atom": 0, "magnetic_order": "antiferromagnetic", "kind_of_order_is_decided_in_this_method": false}, "notes_on_the_results": {"notes": ["Electrons: 3.00 mₑ along b, 20.6 at 19° from the normal to the ab plane and 580 at 19° from a, with a harmonic mean of 7.83. Their density-of-states mass, with all bands and valleys, is 7.70 mₑ. At the edge's own wavevector, the next band of its spin lies 0.12 eV higher. Among the states within 0.1 eV of the edge, that vertical distance falls to about 0.01 eV.", "The gap of these bands, 0.69 eV, is well under HSE06's, 1.57, so their edges may be other states than the real ones, or have other shapes.", "The magnetic cell is twice as large as the crystal's primitive cell. That folds the bands, so the next band can be the same one, brought from another wavevector.", "The remaining notes are on the crystal's structure and ground state.", "The magnetic order is undecided, since the lowest states are too close to rank with confidence.", "The gap depends on the order: in r²SCAN and on the same k-points, another state, with a net moment of 3.0 μB per formula unit, has a gap that is 0.06 eV narrower."]}, "run_times": {"this_property": ["r²SCAN single point with band energies, 5 runs (20 atoms, 96 k-points, spin-polarised): from 7.2 min (bands at 36 k-points) to 13 min (bands at 320 k-points) on 16 vCPUs (Intel Xeon), summing to 49 min.", "BoltzTraP2, band interpolation and Boltzmann transport (20 atoms, 16 bands, 444 irreducible k-points): 6 s on 4 vCPUs (AMD EPYC).", "Together these used 13 vCPU-hours."]}}